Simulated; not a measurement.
{"property": "nucleation of a metal on a surface: a small cluster, flat against heaped", "metal": "Ir", "atoms": 2, "substrate": "bare WC(0001), ending in W", "series": ["Ir clusters on bare WC(0001), ending in W, by the number of atoms", "Clusters of 2 atoms on bare WC(0001), ending in W, by the metal", "Clusters of 2 Ir atoms, by the substrate"], "slab": "The slab was cut from the bulk crystal, with 7 atomic layers, and W outermost on both sides. The lowest 3 are held at the bulk's places. Its cell has 84 atoms.", "method": "Plane-wave PAW DFT, with a dipole correction, a 3×3 k-mesh and 0.15 eV of Gaussian smearing, from which the energies are extrapolated to none. r²SCAN+rVV10 (cutoff 570 eV) chose the structures. RPBE (420 eV) and PBEsol (420 eV) relaxed those again wherever they give a value, with no wider search. All are on r²SCAN+rVV10's lattice. In the DFT code each final energy had a search for lower electronic states with collinear spins, which doesn't try every magnetic order. There is no spin–orbit, zero-point or thermal term, and no vibrations were calculated. The free atom is in each method's lowest state, which needn't be the real atom's.", "search": "The learned potentials PET-MAD-S v1.6.0 and PET-OMat-S v1.0.0 (with D3) and a third one relaxed 350 random, grown and altered starts, and any that split or came within 4.3 Å of its periodic image was dropped. r²SCAN+rVV10 at 450 eV on a 2×2 k-mesh shifted off Γ began to relax 10 of their low structures, and went on with 3, of which 2 had the full settings. A potential also chose some of the relaxations' steps, but every structure here ends on DFT's own forces (at most 0.06 eV/Å, or 0.08 in the other relaxed methods).", "definitions": "A cluster is heaped if an atom sits on top of others, or stands over 1.2 Å above one and clearly further from the slab, so an upright one counts. Any other is called flat, and can be tilted, puckered or even three-dimensional. Either may be a saddle. One under which a bond of the slab has parted counts apart, as reacted. Reactions, alloying and defects weren't searched for. But for their difference, the energies are of the lower of flat and heaped, and a positive binding is a gain.", "known_errors": "This method missed our own marks against measurements. In r²SCAN+rVV10, dimers' binding on metals had a median error of 47% (0.09 eV; always guessing the measured median gives 34%), too strong in 6 of 14, with the right sign in 10 of 11 changes over 0.1 eV. Lone atoms' binding, nearly all on metals, had a median error of 26% (0.53 eV; always guessing the measured median gives 15%), too strong in 21 of 26, with the right sign in 48 of 62 changes over 0.1 eV. Whether the flat cluster of six is the lower gave the observed wetting in 50 of 59 pairs, and wrongly said 'wets' in 9 and 'does not wet' in 0, while guessing that metals alone are wetted gets 50. No nitride, silica or passivated face was among these. A search of twice the effort from another seed, on 25 random pairs of this sort, ended over 0.1 eV lower for 8 of 129 structures and as much higher for 1 (by at most 1.2 eV, or 11% of that one's binding against free atoms). It found 6 forms that the first hadn't, and missed 3. With a denser mesh (and a metal one layer thicker) or a wider sheet, the binding per atom of 12 clusters of four against free atoms moved by at most 0.09 eV (2%). Heaped less flat moved by at most 0.11 eV (10% of its mean size), but for one case whose new search missed the lowest heap, by 2.0 eV.", "energies_eV": {"heaped less flat, for the whole cluster (positive if flat is lower)": {"r²SCAN+rVV10": 4.45, "RPBE": 3.92, "PBEsol": 4.77}, "binding per atom, against lone adatoms": {"r²SCAN+rVV10": 0.01, "RPBE": -0.03, "PBEsol": 0.02}, "binding of the last atom, against a lone adatom": {"r²SCAN+rVV10": 0.03, "RPBE": -0.07, "PBEsol": 0.03}, "energy per atom over the bulk metal": {"r²SCAN+rVV10": 0.23, "RPBE": -0.03, "PBEsol": 0.25}, "binding per atom, against free atoms": {"r²SCAN+rVV10": 7.35, "RPBE": 6.56, "PBEsol": 8.13}}, "agreement_on_the_sign": {"heaped less flat, for the whole cluster (positive if flat is lower)": "all 3 methods agree", "binding per atom, against lone adatoms": "too close to tell, as a value is within 0.04 eV of zero"}, "structures_in_r²SCAN+rVV10": {"surface_cell_ang": [[10.07, 0.0], [-5.04, 8.72]], "flat": {"shape": "a line", "raised_atoms": 0, "distances_between_neighbours_ang": [2.79], "each_atom's_nearest_in_the_slab_ang": ["W 2.46, W 2.52, W 2.55", "W 2.46, W 2.52, W 2.55"], "heights_over_the_clean_slab's_highest_atom_but_H_ang": [1.87, 1.87], "largest_move_of_a_slab_atom_but_H_ang": 0.08, "bader_charge_e": -1.58, "atoms'_Hirshfeld_moments_muB": [0.0, 0.0], "moment_of_the_cell_muB": 0.0, "work_function_eV": 4.43, "binding_within_the_cluster_lifted_off_and_frozen_eV": 2.52, "binding_of_that_frozen_cluster_to_the_slab_eV": 12.18, "distance_to_its_periodic_image_ang": 7.8, "atoms_from_its_middle_ang": ["Ir 0.00 1.39 0.00", "Ir 0.00 -1.39 0.00"], "nearest_slab_atoms_ang": ["W -1.64 1.46 -1.83", "W -1.64 -1.46 -1.83", "W 1.00 0.00 -1.85", "W 0.96 -2.91 -1.82", "W 0.96 2.91 -1.82", "C 0.10 -1.46 -3.21", "C 0.10 1.46 -3.21"]}, "heaped": {"shape": "a line", "raised_atoms": 1, "distances_between_neighbours_ang": [2.35], "each_atom's_nearest_in_the_slab_ang": ["W 4.51", "W 2.52, W 2.52, W 2.52"], "heights_over_the_clean_slab's_highest_atom_but_H_ang": [4.24, 1.89], "largest_move_of_a_slab_atom_but_H_ang": 0.06, "bader_charge_e": -0.88, "atoms'_Hirshfeld_moments_muB": [2.0, 0.3], "moment_of_the_cell_muB": 2.5, "work_function_eV": 4.82, "binding_within_the_cluster_lifted_off_and_frozen_eV": 3.83, "binding_of_that_frozen_cluster_to_the_slab_eV": 6.42, "distance_to_its_periodic_image_ang": 10.1, "atoms_from_its_middle_ang": ["Ir 0.00 -0.02 1.17", "Ir 0.00 0.02 -1.17"], "nearest_slab_atoms_ang": ["W 0.85 -1.46 -3.02", "W 0.85 1.50 -3.02", "W -1.71 0.02 -3.02", "C 0.00 0.02 -4.40"]}}, "lone_adatom": {"binding_against_the_free_atom_eV": {"r²SCAN+rVV10": 7.34, "RPBE": 6.6, "PBEsol": 8.11}, "in_r²SCAN+rVV10": {"each_atom's_nearest_in_the_slab_ang": ["W 2.49, W 2.49, W 2.49"], "heights_over_the_clean_slab's_highest_atom_but_H_ang": [1.85], "largest_move_of_a_slab_atom_but_H_ang": 0.06, "bader_charge_e": -0.84, "atoms'_Hirshfeld_moments_muB": [0.4], "moment_of_the_cell_muB": 1.1, "work_function_eV": 4.61}}, "free_atom's_unpaired_electrons": {"r²SCAN+rVV10": 3.0, "RPBE": 3.0, "PBEsol": 3.0}, "bulk_metal_cohesive_energy_eV": {"r²SCAN+rVV10": 7.58, "RPBE": 6.53, "PBEsol": 8.38}, "clean_slab_in_r²SCAN+rVV10": {"work_function_eV": 5.18}, "run_times": ["relaxations with a learned potential, and not DFT, 6 runs (85 to 86 atoms): 1 to 7 s each on one shared H100.", "search for a cluster's structures on the learned potential PET-MAD-S v1.6.0, 2 runs (85 to 86 atoms): 84 to 338 s each on 8 vCPUs (AMD EPYC, Intel Xeon).", "search for a cluster's structures on the learned potential PET-OMat-S v1.0.0, 2 runs (85 to 86 atoms): 88 to 274 s each on 8 vCPUs (AMD EPYC).", "r²SCAN+rVV10 points of a first look at a cluster, in the DFT code, 6 runs (85 to 86 atoms): 166 to 320 s each on 8 vCPUs (AMD EPYC, Intel Xeon).", "r²SCAN+rVV10 points of a first look at a cluster (first steps chosen on PET-MAD-S v1.6.0, corrected to them), in the DFT code, 6 runs (85 to 86 atoms): 182 to 677 s each on 8 vCPUs (AMD EPYC, Intel Xeon).", "r²SCAN+rVV10 points of a first look at a cluster (first steps chosen on PET-OMat-S v1.0.0, corrected to them), in the DFT code, 3 runs (85 to 86 atoms): 164 to 443 s each on 8 vCPUs (AMD EPYC, Intel Xeon).", "r²SCAN+rVV10 points that relax a cluster (first steps chosen on PET-MAD-S v1.6.0, corrected to them), in the DFT code (86 atoms): 704 s on 8 vCPUs (AMD EPYC).", "r²SCAN+rVV10 points that relax a cluster, with the search for lower states, in the DFT code, 2 runs (86 atoms): 782 to 1,451 s each on 16 vCPUs (AMD EPYC).", "RPBE points that relax a cluster, with the search for lower states, in the DFT code, 2 runs (86 atoms): 298 to 376 s each on 16 vCPUs (AMD EPYC, Intel Xeon).", "PBEsol points that relax a cluster, with the search for lower states, in the DFT code, 2 runs (86 atoms): 337 to 387 s each on 16 vCPUs (AMD EPYC, Intel Xeon).", "r²SCAN+rVV10 single points of a cluster lifted off its slab, with the search for lower states, in the DFT code, 2 runs (2 atoms): 103 to 239 s each on 8 vCPUs (AMD EPYC).", "r²SCAN+rVV10 relaxation of a clean slab (84 atoms): 321 s on 16 vCPUs (AMD EPYC).", "test of whether clusters break a slab's bonds, on the learned potential PET-MAD-S v1.6.0 (88 atoms): 232 s on 4 vCPUs (AMD EPYC).", "test of whether clusters break a slab's bonds, on the learned potential PET-OMat-S v1.0.0 (88 atoms): 164 s on 4 vCPUs (AMD EPYC).", "drawing of a cluster's random starts, 14 runs (85 to 90 atoms): 2 to 4 s each on 4 vCPUs (AMD EPYC, Intel Xeon).", "r²SCAN+rVV10 points that relax a cluster, with the search for lower states (first steps chosen on PET-MAD-S v1.6.0, corrected to them), in the DFT code (85 atoms): 3,010 s on 16 vCPUs (Intel Xeon).", "RPBE relaxation of a clean slab, 2 runs (84 atoms): 19 to 276 s each on 16 vCPUs (AMD EPYC).", "RPBE points that relax a cluster, with the search for lower states (first steps chosen on PET-MAD-S v1.6.0, corrected to them), in the DFT code (85 atoms): 452 s on 16 vCPUs (Intel Xeon).", "PBEsol relaxation of a clean slab, 2 runs (84 atoms): 14 to 209 s each on 16 vCPUs (AMD EPYC).", "PBEsol points that relax a cluster, with the search for lower states (first steps chosen on PET-MAD-S v1.6.0, corrected to them), in the DFT code (85 atoms): 482 s on 16 vCPUs (Intel Xeon).", "r²SCAN+rVV10 single point of a clean slab, with the search for lower states, in the DFT code (84 atoms): 709 s on 16 vCPUs (AMD EPYC).", "r²SCAN+rVV10 states of a free atom in the DFT code (1 atoms): 242 s on 8 vCPUs (AMD EPYC).", "r²SCAN+rVV10 relaxation of a bulk metal in the DFT code (1 atoms): 12 s on 8 vCPUs (AMD EPYC).", "RPBE single point of a clean slab, with the search for lower states, in the DFT code (84 atoms): 190 s on 16 vCPUs (AMD EPYC).", "RPBE states of a free atom in the DFT code (1 atoms): 49 s on 8 vCPUs (AMD EPYC).", "RPBE relaxation of a bulk metal in the DFT code (1 atoms): 9 s on 8 vCPUs (AMD EPYC).", "PBEsol single point of a clean slab, with the search for lower states, in the DFT code (84 atoms): 194 s on 16 vCPUs (AMD EPYC).", "PBEsol states of a free atom in the DFT code (1 atoms): 30 s on 8 vCPUs (AMD EPYC).", "PBEsol relaxation of a bulk metal in the DFT code (1 atoms): 8 s on 8 vCPUs (AMD EPYC)."]}